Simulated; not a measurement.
{"formula": "Cu5Ga2S7", "space_group": "C2", "property": "Bader charges", "method": {"name": "r²SCAN, with Bader's analysis of the density", "program": "our DFT code", "known_error": "In our tests on over 100 crystals, our DFT code's and VASP's mean charges of an element differed by 0.01 e in the median, and by about 0.3 e at most, in perchlorates, where our DFT code's match a calculation with all the electrons."}, "notes": ["Sites are numbered by element in the order of the structure's list, and are given only where an element's atoms differ by 0.05 e or more.", "A Bader charge is not an oxidation state: in a salt it's usually smaller, and in an alloy it also counts how the atoms share the space.", "Our own script averages the atoms' charges, and gives any maximum of the density on a bond between two like atoms of a non-metal or metalloid to those atoms.", "Electrons between the atoms, as in an electride, count as an atom's unless the density has a maximum there."], "values": {"mean_charges_e": {"Cu": 0.62, "Ga": 1.28, "S": -0.81}, "charges_of_unlike_sites_e": {"S1": -0.87, "S2": -0.8, "S3": -0.8, "S4": -0.81}, "mean_basin_volumes_Å3": {"Cu": 13.0, "Ga": 12.5, "S": 23.2}}, "structure": {"cell": {"a": 11.772, "b": 5.264, "c": 8.239, "beta": 98.29}, "sites": [["Cu", "2a", 0, 0, 0], ["Cu", "4c", 0.1451, 0.9942, 0.427], ["Cu", "4c", 0.2139, 0.4978, 0.1428], ["Ga", "4c", 0.0719, 0.5046, 0.7179], ["S", "2b", 0, 0.245, 0.5], ["S", "4c", 0.0737, 0.7501, 0.2126], ["S", "4c", 0.1436, 0.2452, 0.9304], ["S", "4c", 0.2152, 0.7493, 0.6423]], "relaxed_in": "r²SCAN", "starting_structure": "a guess, made by putting other elements into another crystal's structure, and relaxing or resizing it with learned potentials"}, "ground_state": {"method": "r²SCAN", "program": "our DFT code", "energy_above_hull_meV_per_atom": 0, "magnetic_order": "none"}, "run_times": {"this_property": ["Our DFT code, r²SCAN single point with Bader charges (14 atoms, 400 k-points): 37 s on 16 vCPUs (AMD EPYC)."]}}